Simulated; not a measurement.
{"formula": "Pt3CuSi5", "space_group": "C2/c", "property": "Bader charges", "method": {"name": "r²SCAN, with Bader's analysis of the density", "program": "our DFT code", "known_error": "In our tests on over 100 crystals, our DFT code's and VASP's mean charges of an element differed by 0.01 e in the median, and by about 0.3 e at most, in perchlorates, where our DFT code's match a calculation with all the electrons."}, "notes": ["Sites are numbered by element in the order of the structure's list, and are given only where an element's atoms differ by 0.05 e or more.", "A Bader charge is not an oxidation state: in a salt it's usually smaller, and in an alloy it also counts how the atoms share the space.", "Our own script averages the atoms' charges, and gives any maximum of the density on a bond between two like atoms of a non-metal or metalloid to those atoms.", "Electrons between the atoms, as in an electride, count as an atom's unless the density has a maximum there.", "The values leave out spin–orbit coupling."], "structure": {"cell": {"a": 13.057, "b": 5.802, "c": 7.782, "beta": 106.79}, "sites": [["Pt", "4a", 0, 0, 0], ["Pt", "8f", 0.1777, 0.4849, 0.3393], ["Cu", "4e", 0, 0.6981, 0.25], ["Si", "4e", 0, 0.2652, 0.25], ["Si", "8f", 0.1604, 0.2424, 0.5895], ["Si", "8f", 0.1626, 0.2386, 0.0734]], "relaxed_in": "r²SCAN", "starting_structure": "a guess, made by putting other elements into another crystal's structure, and relaxing or resizing it with learned potentials"}, "values": {"mean_charges_e": {"Pt": -1.84, "Cu": 0.3, "Si": 1.04}, "charges_of_unlike_sites_e": {"Pt1": -1.68, "Pt2": -1.92, "Si1": 0.82, "Si2": 1.17, "Si3": 1.03}, "mean_basin_volumes_Å3": {"Pt": 22.9, "Cu": 12.2, "Si": 12.0}}, "ground_state": {"method": "r²SCAN", "program": "our DFT code", "energy_above_hull_meV_per_atom": 22, "magnetic_order": "none"}, "run_times": {"this_property": ["Our DFT code, r²SCAN single point with Bader charges (18 atoms, 360 k-points): 34 s on 16 vCPUs (AMD EPYC)."]}}